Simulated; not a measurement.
{"film": "amorphous In–Ga–Zn oxide (In:Ga:Zn = 1:4:1)", "defect": "one added O", "series": "Added O atoms in amorphous In–Ga–Zn oxide (In:Ga:Zn = 1:4:1), from site to site", "method": "Plane-wave PAW DFT in our DFT code, at the one k-point (¼, ¼, ¼) and at the film's own fixed lattice. r²SCAN found the structures, with the middle of a smooth cutoff at 330 eV in the searches and then at 540 eV. HSE06, DD-PBE0 and HISS are single points at those structures, at 510 eV. DD-PBE0 has 1/ε∞ = 0.294 of exact exchange, by the film's calculated ε∞, and HISS is a double range-separated hybrid. An even number of electrons was relaxed without spin, and then tested for a lower magnetic state in r²SCAN, but in the hybrids only at a peroxide's saddles with a narrow gap. \"HSE06, relaxed\" is no single point, but has each structure converged again in HSE06. At each charge DFT relaxed starting structures about the site. Where a first round of those gave a form of the wanted sort, with an even number of electrons, a learned potential proposed more. The lowest form of that sort was taken, which needn't be the lowest in the cell. Where hops were searched, it then settled, step by step, into any lower minimum that it reaches with its charge kept, either over less than 0.2 eV or, if that minimum is no hop away, by a way no higher than its lowest hop. The film wasn't annealed about it. At −2 the added O is an oxide ion like the rest, and is taken to be the one that is left over when all O are matched to the perfect film's sites by the least movement. At 0 two O are bonded, as a peroxide. The first starts lay within about 3.5 Å of the chosen O, and were followed wherever they relaxed to. The charge −1, which has one hole within 4.2 Å of the added O, was searched from their forms. A single hole counts as trapped if two atoms have at least 0.45 of its spin in r²SCAN, by Hirshfeld's moments. r²SCAN tends to spread a hole, and to distort the film too little about it. It may find none where a hybrid would, and the hybrids' single points may bind one too weakly. That, or a missed form, would make the correlation energy U too low. So a hole was also relaxed in HSE06 directly, with the metals pushed back from one O near the defect, and the spin set there. It began from r²SCAN's lowest minimum, or from the form with no hole, and r²SCAN's starts may include its result. In \"HSE06, relaxed\", levels and comparisons between sites take the lower of the two forms, unless that hole went over 4.2 Å away. Where it's over 0.1 eV the lower, those comparisons leave out the other methods' values that involve this charge, as a film's means always do. They leave out those values in every method where HSE06's hole didn't stay at the defect, and r²SCAN's lies over 0.2 eV above one that spread or went elsewhere. A hop moves the defect by over 1.5 Å, or changes which anions are bonded to each other. It keeps its charge all the way, and in r²SCAN has a barrier back of at least 0.15 eV. Ways on which the charge leaves for a band weren't aimed at, and don't count. An oxide ion often moves by pushing on the next, so any O within 3 Å of it may make that move. But where the spare's own place moves no more than 1.5 Å, it's called a rearrangement, and isn't ranked among the ion's hops. A peroxide's paths were searched without spin, so a lower one on which its two holes part would be missed. A hop's barrier is r²SCAN's highest saddle over the start, with no zero-point energy or correction for images. Where it has several, those within 0.1 eV of that one were tested too, and some lower ones, as where its prefactor is large. So was every saddle at which a peroxide's bond is over 1.6 Å long, or shared with a third O, as the hybrids raise those. Its rate adds the waiting time over any of them that lengthens the wait by a quarter or more in some method. An untested one may still be the slowest. A rate is along that one way, and counts no time in any minimum but the start. A hop's end may fall further. A single hop may be undone, so these aren't the activation energies of diffusion. Climbing-image nudged elastic bands (NEBs) ran towards the likeliest neighbouring minima. A saddle was sought at each hump, and any that converged was relaxed down both sides, until saddles, or NEBs with no hump, joined the two ends, or a few rounds had run. The lowest hops found are given, with each sort of end in turn. Rates are from harmonic transition-state theory with quantum modes and no thermal expansion, times Skodje and Truhlar's tunnelling factor for a parabolic barrier. A prefactor is one saddle's rate divided by exp(−barrier/kT), so it includes the zero-point energy, which the barrier leaves out. Every method's rate has r²SCAN's prefactor, in which any other mode within 15 cm⁻¹ of zero counts as 15. The modes are the whole cell's, at the lower cutoff. Structures and charges are r²SCAN's. A way that was still unjoined after a few rounds of NEBs was dropped, unless those put it under every joined hop, in which case more were run. In, Ga and Zn count as bonded to O, F or N within 2.65, 2.35 and 2.5 Å, and to Cl within 0.35 more. Two anions are bonded within 2.1 Å, or 2.3 with Cl. A metal's count of O leaves out an added O₂. Its bond to O is broken or made if it passes that length by 0.15 Å on both sides.", "film's_making": "The film is modelled by 8 cubic, periodic and stoichiometric cells of 174 atoms, with no surface and no hydrogen of their own. A learned potential cooled each from a melt, at 10 K/ps from 1,900 to 700 K, at no pressure. r²SCAN relaxed the cells to zero pressure, though a cube keeps a shear stress of about 1 GPa, and aged them: it put a vacancy (neutral, and +2) or a proton at each O, or a hydride beside each metal atom, relaxed, undid that and relaxed again, and kept any form that was over 0.04 eV lower with no O–O or metal–metal bond. A wider search can still find lower ones. A sputtered or ALD film isn't made so, and its structure may differ.", "known_errors": "At 14 sites of seven such defects in two compositions, r²SCAN's search was repeated with about twice the starts and paths. Two, of F and Cl in an O's place, found lower starts and hadn't ended. Of the others' 14 lowest barriers, eight stayed within 0.05 eV, and six fell, by 3 to 23%, so a lower hop is often missed. Converged again in cells four times as large, in r²SCAN at the lower cutoff, 13 barriers moved by 0.06 eV (root mean square; 4% of their mean), and one of them by about 20%. Another, which moves 26 atoms, didn't converge there. At the same structures, 94 r²SCAN barriers, none of them O₂'s, differed in VASP by 0.05 eV (root mean square; 4% of their mean), and the oxide ion's by 9%. Against the RPA at the same structures, 131 barriers of F, Cl, N₂ and the oxide ion differed by 8% in r²SCAN, 4% in HSE06, 5% in DD-PBE0 and 14% in HISS (root mean squares, over their mean of 1.3 eV). But 31 of a peroxide were on average 5% under the RPA's in r²SCAN, and 28% over it in HSE06, 33% in DD-PBE0 and 55% in HISS. These defects' prefactors weren't tested, and nor was the harmonic approximation.", "lab_check": "We know of no measured barrier or rate that is surely this defect's, so these values are unchecked.", "cell": {"atoms": "In12 Ga48 Zn12 O102", "side_Å": 12.82, "film's_density_g/cm³": 5.53}, "site": "cell 2, site 112, an O that was chosen at random, apart from its cell's others", "charges": [{"charge": "−2", "start": {"it_is": "an oxide ion", "its_anions": [{"atom": "O", "its_metals_(and_how_many_O_each_has)": "Ga at 1.86 Å (5 O), Ga at 1.91 Å (6 O), In at 2.40 Å (6 O)", "Bader_charge_e": -1.32}]}, "other_charges'_lowest_forms,_with_electrons_at_the_conduction_edge": {"0": {"away_Å": 4.0, "over_this_start,_with_that_move_but_no_barrier_eV": {"r²SCAN": 2.33, "HSE06": 2.64, "DD-PBE0": 3.59, "HISS": 3.42, "HSE06, relaxed": 2.68}}, "−1": {"away_Å": 0.2, "over_this_start,_with_that_move_but_no_barrier_eV": {"r²SCAN": 1.13, "HSE06": 1.43, "DD-PBE0": 1.92, "HISS": 1.88, "HSE06, relaxed": 1.46}}}, "search": "22 relaxations at neighbouring places, 12 NEBs and 9 saddles, some of which may be the same", "hops": [{"hop": "the spare oxide ion moves on", "the_spare's_place_moves,_whichever_O_takes_it,_by_Å": 2.27, "saddles_on_the_way": 2, "film's_change": {"furthest_move": "O by 2.27 Å", "move_over_0.5_Å": "5 O, 1 Zn and 1 Ga", "bonds_broken": "2 In–O, 4 Ga–O and 1 Zn–O", "bonds_made": "1 In–O, 4 Ga–O and 1 Zn–O"}, "saddle": {"its_unstable_mode_moves_most": "O", "moving_O's_metals": "Ga at 2.05 Å (6 O), Zn at 2.14 Å (4 O), In at 2.32 Å (6 O), Ga at 2.33 Å (5 O)", "atoms_within_3.5_Å_of_the_moving_O_xyz": "O 0.00 0.00 0.00; Ga -1.24 1.04 1.25; Zn 0.34 1.81 -1.08; In -0.23 -1.70 1.56; Ga 2.17 -0.80 0.28; Ga -1.84 -0.17 -1.81; O 1.51 -0.54 2.06; O -2.71 0.11 -0.08; O -0.74 2.63 0.33; O 0.29 -2.95 -0.22; O -0.27 -0.91 -2.83; O -1.45 -0.30 2.60; O -1.28 1.60 -2.26; O -2.12 -2.05 -1.23; O -0.13 1.88 2.66; O 2.67 -1.11 -1.54; Ga -0.28 -2.63 -1.99; O 1.85 1.69 -2.17", "imaginary_wavenumber_cm⁻¹": 104}, "end": {"it_is": "an oxide ion", "its_anions": [{"atom": "O", "its_metals_(and_how_many_O_each_has)": "Ga at 1.85 Å (4 O), Ga at 2.02 Å (5 O), In at 2.17 Å (6 O)", "Bader_charge_e": -1.28}]}, "end_over_the_start_eV": {"r²SCAN": 0.7, "HSE06": 0.72, "DD-PBE0": 0.75, "HISS": 0.8, "HSE06, relaxed": 0.72}, "barrier_eV": {"r²SCAN": 1.01, "HSE06": 1.09, "DD-PBE0": 1.14, "HISS": 1.29, "HSE06, relaxed": 1.09}, "barrier's_range_across_methods": {"eV": 0.28, "percent_of_their_mean": 25}, "repeats": [{"method": "r²SCAN in VASP 6.6.1, with its usual PAW potentials (In_d, Ga_d, Zn and O), at 600 eV and at the same k-point and structures. Where a filled level lies within 0.5 eV of the conduction edge, the lower of a singlet and a triplet is taken. A charged cell's PBEsol start warns of BRMIX, as it begins from neutral atoms.", "barrier_eV": 0.92}], "zero-point_change_eV": -0.06, "rates": {"100 °C": {"prefactor_THz": 22.0, "log10_of_the_rate_per_second": {"r²SCAN": -0.3, "HSE06": -1.4, "DD-PBE0": -2.1, "HISS": -4.0, "HSE06, relaxed": -1.3}, "range_in_decades": 3.7}, "250 °C": {"prefactor_THz": 17.0, "log10_of_the_rate_per_second": {"r²SCAN": 3.5, "HSE06": 2.8, "DD-PBE0": 2.2, "HISS": 0.9, "HSE06, relaxed": 2.8}, "range_in_decades": 2.7}, "400 °C": {"prefactor_THz": 15.0, "log10_of_the_rate_per_second": {"r²SCAN": 5.6, "HSE06": 5.0, "DD-PBE0": 4.7, "HISS": 3.6, "HSE06, relaxed": 5.1}, "range_in_decades": 2.1}}}, {"hop": "the spare oxide ion moves on", "the_spare's_place_moves,_whichever_O_takes_it,_by_Å": 4.37, "saddles_on_the_way": 1, "film's_change": {"furthest_move": "O by 2.53 Å", "move_over_0.5_Å": "5 O and 1 Ga", "bonds_broken": "4 In–O and 5 Ga–O", "bonds_made": "4 In–O and 2 Ga–O"}, "saddle": {"its_unstable_mode_moves_most": "O", "moving_O's_metals": "Ga at 1.85 Å (4 O), Ga at 1.86 Å (4 O)", "atoms_within_3.5_Å_of_the_moving_O_xyz": "O 0.00 0.00 0.00; Ga -0.13 -1.84 0.15; Ga 1.11 1.06 -1.05; In 2.33 0.23 1.27; O 2.53 -0.16 -0.85; O -0.35 -1.89 1.98; In -0.82 0.17 2.64; O 0.80 1.35 2.30; O -1.73 -2.21 -0.73; O -2.59 0.16 1.53; O 2.18 2.15 0.02; O 0.57 1.26 -2.75; Zn 0.57 2.96 1.24; O 1.23 -3.03 -0.37; O 0.28 -1.75 -2.81; Ga -2.78 1.77 0.61", "imaginary_wavenumber_cm⁻¹": 48}, "end": {"it_is": "an oxide ion", "its_anions": [{"atom": "O", "its_metals_(and_how_many_O_each_has)": "Ga at 1.82 Å (4 O), Ga at 1.87 Å (4 O), In at 2.15 Å (7 O)", "Bader_charge_e": -1.33}]}, "end_over_the_start_eV": {"r²SCAN": 0.18, "HSE06": 0.16, "DD-PBE0": 0.15, "HISS": 0.09, "HSE06, relaxed": 0.15}, "barrier_eV": {"r²SCAN": 1.54, "HSE06": 1.5, "DD-PBE0": 1.5, "HISS": 1.48, "HSE06, relaxed": 1.51}, "barrier's_range_across_methods": {"eV": 0.06, "percent_of_their_mean": 4}, "zero-point_change_eV": 0.02, "rates": {"100 °C": {"prefactor_THz": 8.2, "log10_of_the_rate_per_second": {"r²SCAN": -7.9, "HSE06": -7.4, "DD-PBE0": -7.4, "HISS": -7.1, "HSE06, relaxed": -7.5}, "range_in_decades": 0.8}, "250 °C": {"prefactor_THz": 9.8, "log10_of_the_rate_per_second": {"r²SCAN": -1.9, "HSE06": -1.5, "DD-PBE0": -1.5, "HISS": -1.3, "HSE06, relaxed": -1.6}, "range_in_decades": 0.6}, "400 °C": {"prefactor_THz": 11.0, "log10_of_the_rate_per_second": {"r²SCAN": 1.5, "HSE06": 1.8, "DD-PBE0": 1.8, "HISS": 1.9, "HSE06, relaxed": 1.7}, "range_in_decades": 0.5}}}], "barriers_of_the_other_hops_that_were_found,_in_r²SCAN_at_the_lower_cutoff_eV": [1.82, 2.07, 2.49]}, {"charge": "0", "start": {"it_is": "a peroxide ion", "bonds": ["O–O at 1.447 Å"], "its_anions": [{"atom": "O", "its_metals_(and_how_many_O_each_has)": "Ga at 1.89 Å (4 O), In at 2.11 Å (5 O)", "Bader_charge_e": -0.73}, {"atom": "O", "its_metals_(and_how_many_O_each_has)": "Ga at 1.94 Å (6 O), Zn at 2.10 Å (5 O)", "Bader_charge_e": -0.7}]}, "other_charges'_lowest_forms,_with_electrons_at_the_conduction_edge": {"−1": {"away_Å": 3.9, "over_this_start,_with_that_move_but_no_barrier_eV": {"r²SCAN": -1.2, "HSE06": -1.2, "DD-PBE0": -1.67, "HISS": -1.55, "HSE06, relaxed": -1.22}}, "−2": {"away_Å": 4.0, "over_this_start,_with_that_move_but_no_barrier_eV": {"r²SCAN": -2.33, "HSE06": -2.64, "DD-PBE0": -3.59, "HISS": -3.42, "HSE06, relaxed": -2.68}}}, "search": "36 relaxations at neighbouring places, 13 NEBs and 16 saddles, some of which may be the same", "hops": [{"hop": "the O–O bond passes to another pair of O", "saddles_on_the_way": 2, "film's_change": {"furthest_move": "O by 2.40 Å", "move_over_0.5_Å": "4 O", "bonds_broken": "1 In–O, 4 Ga–O and 1 Zn–O", "bonds_made": "1 In–O and 5 Ga–O"}, "saddle": {"its_unstable_mode_moves_most": "O", "bonds": ["O–O at 1.886 Å", "O–O at 1.871 Å"], "its_anions": [{"atom": "O", "its_metals_(and_how_many_O_each_has)": "Ga at 2.00 Å (6 O), Ga at 2.03 Å (5 O), In at 2.36 Å (6 O)", "Bader_charge_e": -1.04}, {"atom": "O", "its_metals_(and_how_many_O_each_has)": "Ga at 2.00 Å (5 O), Ga at 2.10 Å (6 O)", "Bader_charge_e": -0.69}, {"atom": "O", "its_metals_(and_how_many_O_each_has)": "Ga at 1.92 Å (4 O), In at 2.12 Å (5 O), Ga at 2.19 Å (6 O)", "Bader_charge_e": -1.04}], "moving_O's_metals": "Ga at 2.00 Å (5 O), Ga at 2.10 Å (6 O)", "atoms_within_3.5_Å_of_the_moving_O_xyz": "O 0.00 0.00 0.00; O 0.30 0.24 1.83; O -0.18 -0.43 -1.83; Ga -1.86 0.60 -0.42; Ga -0.36 -1.99 -0.58; Ga 2.11 -0.30 1.46; O -2.24 -1.40 0.08; O -1.15 2.33 -0.84; O 2.75 -0.52 -0.29; In 1.97 0.53 -1.98; O 0.00 -2.63 1.19; Zn 0.48 2.87 0.20; O -2.50 0.76 1.38; O 1.97 2.29 -0.77; In -0.52 -1.38 2.91; Ga -1.17 1.59 2.74", "imaginary_wavenumber_cm⁻¹": 280}, "end": {"it_is": "a peroxide ion", "bonds": ["O–O at 1.458 Å"], "its_anions": [{"atom": "O", "its_metals_(and_how_many_O_each_has)": "Ga at 1.93 Å (5 O), Ga at 1.96 Å (4 O)", "Bader_charge_e": -0.73}, {"atom": "O", "its_metals_(and_how_many_O_each_has)": "Ga at 1.97 Å (5 O), In at 2.27 Å (6 O)", "Bader_charge_e": -0.67}]}, "end_over_the_start_eV": {"r²SCAN": 0.08, "HSE06": 0.01, "DD-PBE0": -0.02, "HISS": -0.05, "HSE06, relaxed": 0.01}, "barrier_eV": {"r²SCAN": 0.94, "HSE06": 1.33, "DD-PBE0": 1.45, "HISS": 1.76, "HSE06, relaxed": 1.34}, "barrier's_range_across_methods": {"eV": 0.83, "percent_of_their_mean": 61}, "repeats": [{"method": "r²SCAN in VASP 6.6.1, with its usual PAW potentials (In_d, Ga_d, Zn and O), at 600 eV and at the same k-point and structures. Where a filled level lies within 0.5 eV of the conduction edge, the lower of a singlet and a triplet is taken. A charged cell's PBEsol start warns of BRMIX, as it begins from neutral atoms.", "barrier_eV": 0.87}], "zero-point_change_eV": -0.07, "rates": {"100 °C": {"prefactor_THz": 70.0, "log10_of_the_rate_per_second": {"r²SCAN": 1.2, "HSE06": -4.2, "DD-PBE0": -5.8, "HISS": -10.0, "HSE06, relaxed": -4.3}, "range_in_decades": 11.2}, "250 °C": {"prefactor_THz": 50.0, "log10_of_the_rate_per_second": {"r²SCAN": 4.7, "HSE06": 0.9, "DD-PBE0": -0.3, "HISS": -3.3, "HSE06, relaxed": 0.8}, "range_in_decades": 8.0}, "400 °C": {"prefactor_THz": 43.0, "log10_of_the_rate_per_second": {"r²SCAN": 6.6, "HSE06": 3.7, "DD-PBE0": 2.7, "HISS": 0.4, "HSE06, relaxed": 3.6}, "range_in_decades": 6.2}}}], "barriers_of_the_other_hops_that_were_found,_in_r²SCAN_at_the_lower_cutoff_eV": [1.12, 1.3, 1.38, 1.49, 1.59, 1.67, 1.95, 2.01], "notes": ["In r²SCAN, HSE06, DD-PBE0, HISS and relaxed HSE06, another charge's lowest form lies under the top of every hop that was found, so it may sooner change its charge in a film that has free electrons. Doing so in place may take more."]}], "note_on_the_runs": "A run of rough relaxations has up to four, with the time of all and the steps of the longest.", "run_times": ["rough r²SCAN relaxations of a search, in our DFT code, 15 runs (175 atoms): 404 to 2,814 s each on 4 vCPUs (AMD EPYC, Intel Xeon).", "rough r²SCAN bands, with their saddles and descents, in our DFT code, 25 runs (175 atoms): 261 to 6,221 s each on 4 vCPUs (AMD EPYC, AMD EPYC 9755, Intel Xeon).", "r²SCAN saddle search and single point, in our DFT code, 3 runs (175 atoms): 216 to 512 s each on 8 vCPUs (AMD EPYC, Intel Xeon).", "single points in HSE06, DD-PBE0, HISS, with the search for lower states, in our DFT code, 6 runs (175 atoms): 1,156 to 2,179 s each on 16 vCPUs (AMD EPYC 9755, Intel Xeon 6975P-C, Intel Xeon Platinum 8259CL).", "HSE06 saddle search and single point, in our DFT code, 3 runs (175 atoms): 1,078 to 2,651 s each on 16 vCPUs (AMD EPYC 9755, Intel Xeon 6975P-C, Intel Xeon Platinum 8488C).", "r²SCAN relaxation and single point, in our DFT code, 3 runs (175 atoms): 267 to 285 s each on 8 vCPUs (AMD EPYC, Intel Xeon).", "HSE06 relaxation and single point, in our DFT code, 3 runs (175 atoms): 697 to 1,332 s each on 16 vCPUs (AMD EPYC 9755, Intel Xeon Platinum 8259CL, Intel Xeon Platinum 8488C).", "the whole cell's rough r²SCAN force constants, by finite differences, in our DFT code, 4 runs (175 atoms): 175 to 180 s each on one H100.", "the whole cell's rough r²SCAN force constants, by finite differences, in our DFT code (175 atoms): 11,715 s on 4 vCPUs (AMD EPYC)."]}